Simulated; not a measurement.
{"title": "Diffusion of Ru through HfN, as an interstitial", "series": ["Guests in HfN, between the sites", "Ru in conducting nitrides, between the sites"], "method": "Plane-wave PAW DFT in our DFT code, in a neutral periodic cell of the ideal crystal, of fixed size, at 0 K, with no zero-point energy or spin–orbit coupling. The learned potential PET-OMat-S 1.0 proposed starting structures, and gives none of the values. r²SCAN relaxed them with quicker settings: a 2×2×2 k-mesh, a smearing of 0.2 eV, coarser grids, larger cores for a host's late metals, and plane waves that fade out around 390 eV. r²SCAN's energies are single points at those structures, on a 6×6×6 mesh (interpolated from a coarser one) with that cutoff at 510 eV and a search for lower electronic and magnetic states, and are extrapolated from a smearing of 0.1 eV to none. PBEsol, RPBE and optB86b-vdW gave single points on the coarse mesh, with spin only where r²SCAN has moments and with those structures stretched to each one's own lattice, and take r²SCAN's correction for the mesh. HSE06 did likewise at r²SCAN's lattice, for r²SCAN's lowest form and highest saddle alone, though a hybrid on so coarse a mesh is unreliable in a conductor.", "search": "The potential found 9 forms and tried 73 paths between them. r²SCAN then made 16 relaxations, screened the saddles that could matter by single points, and made 11 climbing-image elastic bands, from bent starts. No saddle's vibrations were calculated. The search lets the guest push out a host atom that stays near, but adds no other defect to the ideal crystal. This is diffusion through the perfect lattice, while in a real film grain boundaries are often much faster.", "definitions": "The migration barrier is the highest saddle of the lowest path found on which the guest can travel without end, over the defect's lowest form. The highest saddle over the guest's own element is the solution energy plus the barrier. The guest comes from hexagonal close-packed Ru. A relaxation volume is by how much the defect would swell a free crystal, and directions are on the conventional cell's three axes.", "known_errors": "Interstitials' barriers in compounds haven't been checked against measurements. In tests, a final mesh 1.6 times as dense moved 9 barriers by 0.01 eV on average (0.4% of their size, and 0.03 eV at most), and 21 vacancies' formation energies by 0.03 eV on average (1.4% of their size, and 0.13 eV at most). Cells of twice the size moved 14 barriers by 0.09 eV on average (3.0% of their size, and 0.39 eV at most), and 12 vacancies' formation energies by 0.07 eV on average (2.3% of their size, and 0.29 eV at most). VASP in our DFT code's place moved 7 barriers by 0.01 eV on average (0.3% of their size, and 0.02 eV at most), and 4 vacancies' formation energies by 0.01 eV on average (0.3% of their size, and 0.02 eV at most). The search can miss a lower path or form. Of 53 routes that a test searched again, twice as hard and with other potentials, 4 ended with a saddle or a resting form over 0.1 eV lower, and 2 with one that much higher, by up to 23% of the barrier. ", "host": {"name": "HfN", "structure": "rock salt", "space_group": "Fm-3m (225)", "r²SCAN lattice constants, Å": [4.526, 4.526, 4.526], "r²SCAN bulk modulus, GPa": 282, "supercell": "128 sites, at least 12.8 Å from their images", "formation energy, eV per atom": {"r²SCAN": -1.88, "PBEsol": -1.88, "RPBE": -1.46, "optB86b-vdW": -1.88}, "r²SCAN mean Bader charges, e": {"Hf": 2.02, "N": -2.02}, "r²SCAN chemical potentials, in eV from the pure elements'": {"Hf-rich (where N vacancies cost nothing)": {"Hf": -0.43, "N": -3.33}, "N-rich (where Hf vacancies cost nothing)": {"Hf": -1.31, "N": -2.44}}}, "values": {"migration barrier, eV": {"r²SCAN": 0.33, "PBEsol": 0.32, "RPBE": 0.34, "optB86b-vdW": 0.27, "HSE06": 0.35}, "solution energy, eV": {"r²SCAN": 9.14, "PBEsol": 9.52, "RPBE": 8.69, "optB86b-vdW": 9.28}, "highest saddle over the guest's own element, eV": {"r²SCAN": 9.46, "PBEsol": 9.84, "RPBE": 9.03, "optB86b-vdW": 9.55}, "directions": "That barrier is for travel in all three dimensions.", "with the guest never resting on a host atom's site": {"lowest such form over the lowest of all, eV": {"r²SCAN": 0.13, "PBEsol": 0.0, "RPBE": 0.17, "optB86b-vdW": 0.03}, "migration barrier from that form, eV": {"r²SCAN": 0.19, "PBEsol": 0.32, "RPBE": 0.17, "optB86b-vdW": 0.24}}, "agreement": "r²SCAN, PBEsol, RPBE and optB86b-vdW put the migration barrier from 0.27 to 0.34 eV, a spread of 21% of r²SCAN's value."}, "rates": {"about": "Each is log₁₀ of a rate in s⁻¹, as ν exp(−E/kT) with that functional's energy. ν is 1 THz, the frequency in a sine-shaped well of the limiting hop's r²SCAN height, length and mass. That leaves out the entropy and the number of equivalent hops, which can add two or more decades, and an error of 0.1 eV is 0.75 decades at 400 °C. Where the barrier is under a few kT, this law doesn't hold.", "one interstitial's passages over the highest saddle": {"100 °C": {"r²SCAN": 7.6, "PBEsol": 7.7, "RPBE": 7.5, "optB86b-vdW": 8.3}, "400 °C": {"r²SCAN": 9.6, "PBEsol": 9.6, "RPBE": 9.5, "optB86b-vdW": 10.0}, "800 °C": {"r²SCAN": 10.5, "PBEsol": 10.5, "RPBE": 10.4, "optB86b-vdW": 10.7}}}, "the lowest form, in r²SCAN": {"form": "The guest is on a site of N, 0.17 Å from its centre. An atom of N lies off the sites, 1.95 Å from the guest.", "guest's nearest atoms' distances, Å": {"N": [1.95], "Hf": [2.36, 2.36, 2.36]}, "guest's Bader charge, e": -1.43, "guest's Bader volume, Å³": 17.9, "guest's moment, μB": 0.0, "relaxation volume, Å³": 26.1, "atoms around the guest (x y z from it, Å)": "N -1.12 1.13 -1.12; Hf -0.11 -2.36 -0.11; Hf 2.36 0.11 -0.11; Hf -0.11 0.11 2.36; Hf -0.08 0.08 -2.54; Hf -2.54 0.08 -0.08; Hf -0.07 2.55 -0.07; N -0.12 -2.24 2.24; N 2.24 -2.24 -0.12; N 2.24 0.12 2.24; N -2.41 -2.20 -0.10; N -0.10 -2.20 -2.41; N -0.10 2.41 2.20; N -2.41 0.10 2.20; N 2.20 2.41 -0.10; N 2.20 0.10 -2.41"}, "the highest saddle, in r²SCAN": {"on a hop in which": "the guest moves 1.86 Å", "guest's nearest atoms' distances, Å": {"N": [2.01, 2.01], "Hf": [2.2, 2.21]}, "guest's Bader charge, e": -0.54, "guest's Bader volume, Å³": 14.1, "guest's moment, μB": 0.0, "relaxation volume, Å³": 25.9, "atoms around the guest (x y z from it, Å)": "N -1.42 1.42 0.00; N 1.42 -1.42 0.00; Hf -1.56 -1.56 -0.01; Hf 1.56 1.56 0.01; Hf -1.12 1.12 -2.20; Hf -1.12 1.12 2.20; Hf 1.12 -1.12 -2.20; Hf 1.12 -1.12 2.20; N -1.22 -1.23 -2.30; N -1.22 -1.22 2.30; N 1.22 1.22 -2.30; N 1.23 1.22 2.30"}, "path": {"about": "Energies here are r²SCAN's with the quicker settings, over form A, which is the lowest with the final ones. These hops can be repeated without end, and each round advances the guest by 1.6 Å along [0 1 -1] on average.", "forms": {"A": {"energy, eV": 0.0, "form": "The guest is on a site of N, 0.17 Å from its centre. An atom of N lies off the sites, 1.95 Å from the guest."}, "B": {"energy, eV": 0.04, "form": "The guest lies off the sites, 1.2 Å from the nearest. Empty or shared site: Hf (1.2 Å from the guest). An atom of Hf (2.2 Å from the guest) lies off the sites, 2.06 Å from an atom of N."}}, "hops": [{"from": "B", "to": "B", "in which": "the guest moves 1.86 Å"}]}, "notes_on_the_results": {"doubts": ["With the quicker settings, which chose the path, r²SCAN's barrier was 0.12 eV."]}, "run_times": ["r²SCAN relaxation of the perfect supercell, in our DFT code (128 atoms): 129 s on 16 vCPUs (AMD EPYC).", "r²SCAN single points at the full cutoff, on the fine mesh with a search for lower electronic states, and on the coarse mesh, in our DFT code, 5 runs (128 to 129 atoms): 49 to 64 s each on one H100.", "single points in PBEsol, RPBE, optB86b-vdW, in our DFT code, 2 runs (128 to 129 atoms): 206 to 2,280 s each on 8 vCPUs (AMD EPYC).", "relaxations of a reference crystal or molecule in each functional, in our DFT code, 8 runs (2 atoms): 8 to 22 s each on 8 vCPUs (AMD EPYC).", "a search for forms and paths with the learned potential PET-OMat-S 1.0, which only proposes structures (129 atoms): 894 s on 8 vCPUs (Intel Xeon).", "a stretch of the search for the lowest path, which is many r²SCAN relaxations and elastic bands, in our DFT code, 6 runs (129 atoms): 81 to 4,122 s each on 16 vCPUs (AMD EPYC, Intel Xeon).", "single points in HSE06, in our DFT code (129 atoms): 88 s on one H200."]}